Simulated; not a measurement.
{"formula": "YAuGa3", "space_group": "I4mm", "property": "orbital make-up of the electronic states", "method": {"name": "r²SCAN, with Löwdin's projections of the states", "program": "our DFT code", "known_error": "In our tests on 61 crystals, our DFT code and VASP agreed within 0.05 eV on a centre and 1 point on a share nine times in ten, but another choice of orbitals often changes a share by 10 to 60% of itself, and typically moves a centre by 0.1 eV, or by 0.3 for an early metal's d and 0.7 for a metal's p."}, "notes": ["Our DFT code projects the states on free atoms' orbitals, made orthogonal by Löwdin's method, and our own script averages over energy, so counts and shares are approximate.", "A shell's centre is the mean energy of the middle 80% of its filled states, over all its element's atoms, and its marks are the means around their 10% and 90% points. Its count includes its share of the bonds, so a formally empty shell has one too.", "Energies are from the Fermi level, and states are counted down to −12 eV, or −17 for Y 4d, Ga 4s and Ga 4p. A shell may have gaps between its marks, so its centre is a mean and needn't be a level. Weight in a distant band can pull a mark far out, and the centre too.", "Densities of states are of both spins, and are converged to about 5%, except beside narrow peaks and in dips. Those at the Fermi level are averaged over about 0.1 eV, so beside a steep edge they take in its tail.", "The rest of the states lies in shells that aren't named, such as most elements' outer s, or in no orbital, as between the atoms. Most metals' empty p shells aren't projected on, so their neighbours' counts and shares take in part of that weight.", "The d shell of Y is wide enough to take in part of the neighbours' states, so its weight in the filled states and at the Fermi level can be too high.", "These states are calculated without spin–orbit coupling, which would split Au 5d."], "structure": {"cell": {"a": 4.138, "c": 11.166}, "sites": [["Y", "2a", 0, 0, 0], ["Au", "2a", 0, 0, 0.376], ["Ga", "2a", 0, 0, 0.5967], ["Ga", "4b", 0, 0.5, 0.2376]], "relaxed_in": "r²SCAN", "starting_structure": "a guess, made by putting other elements into another crystal's structure, and relaxing or resizing it with learned potentials"}, "values": {"filled_shells": {"Y 4d": {"electrons_per_atom": 2.0, "centre_eV": -2.67, "lower_mark_eV": -7.3, "upper_mark_eV": -0.4}, "Au 5d": {"electrons_per_atom": 9.5, "centre_eV": -5.73, "lower_mark_eV": -6.9, "upper_mark_eV": -4.2}, "Ga 4s": {"electrons_per_atom": 1.1, "centre_eV": -7.07, "lower_mark_eV": -10.6, "upper_mark_eV": -2.3}, "Ga 4p": {"electrons_per_atom": 2.3, "centre_eV": -3.9, "lower_mark_eV": -8.7, "upper_mark_eV": -0.9}}, "states_at_the_fermi_level_per_eV_per_atom": 0.17, "mean_states_per_eV_per_atom_in_ranges_from_the_fermi_level": {"−1.5 to 0 eV": 0.34, "−0.3 to 0 eV": 0.24, "0 to 0.3 eV": 0.16, "0 to 1.5 eV": 0.34}, "shares_at_the_fermi_level_percent": {"Ga 4p": 44, "Y 4d": 38, "Ga 4s": 7, "Au 5d": 4, "the rest": 7}, "states_at_the_fermi_level_per_eV_per_atom_of_its_element": {"Y 4d": 0.33, "Au 5d": 0.037, "Ga 4s": 0.019, "Ga 4p": 0.13}}, "ground_state": {"method": "r²SCAN", "program": "our DFT code", "energy_above_hull_meV_per_atom": 0, "magnetic_order": "none"}, "notes_on_the_results": {"notes": ["Within 1.5 eV of the Fermi level the density of states, per eV and atom and averaged over about 0.1 eV, is highest (0.62) at +1.20 eV. Within 1.5 eV of the Fermi level it is lowest (0.16) at +0.20 eV."]}, "run_times": {"this_property": ["Our DFT code, r²SCAN single point with density of states (5 atoms, 9×9×9 k-mesh, 17×17×17 k-mesh for the density of states): 55 s on 4 vCPUs (AMD EPYC)."]}}